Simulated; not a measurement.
{"material": "amorphous Si₆₇Ta₁₇Y₁₀Al₆ oxide", "family": "silicate, aluminate and oxynitride glasses", "design": {"Al": 6, "Mg": 0, "Sr": 0, "La": 0, "Y": 10, "Sc": 0, "Ta": 17, "Ti": 0, "nitrogen": 0}, "nominal_atomic_percent": {"Si": 22.3, "Ta": 5.66, "Y": 3.33, "Al": 2.0, "O": 66.72}, "method": "One small cell of this glass, which a learned potential quenched from the melt. r²SCAN in the DFT code relaxed the atoms without spin, in a cell whose volume the potential had set, and HSE06 was run on the result. A gap lies between a cell's highest filled and lowest empty levels at Γ, so tail and defect states count. The formation energy is from the elements' crystals and O₂ and N₂ molecules, with no correction. The quench is many orders of magnitude faster than any real melt's, and the glass has no hydrogen or pores, so a deposited film may be denser or lighter. This composition may crystallise or unmix when it is really melted.", "check_against_measurements": "None of these values has been checked against measurements.", "atoms_in_the_cell": {"Al": 2, "O": 54, "Si": 17, "Ta": 5, "Y": 3}, "shows_crystalline_order": false, "formation_energy_ev_per_atom": -3.013, "r2scan_gap_ev": 3.765, "hse06_gap_ev": 4.931, "relaxation": {"converged": true, "steps": 9, "energy_change_ev": -0.202, "largest_force_left_ev_per_angstrom": 0.056}, "structure_from_the_learned_potential": {"cubic_cell_side_angstrom": 10.663, "positions_angstrom": {"Al": [[3.587, 8.304, 10.432], [3.193, 1.961, 1.14]], "O": [[7.142, 9.404, 1.379], [8.642, 7.703, 10.013], [6.997, 5.491, 10.426], [3.593, 9.773, 4.264], [6.887, 5.766, 3.876], [9.827, 6.391, 4.047], [1.912, 0.023, 8.941], [4.445, 0.656, 8.553], [4.573, 9.561, 0.532], [4.893, 5.032, 2.518], [9.155, 1.593, 10.231], [5.19, 5.834, 8.645], [5.393, 8.112, 3.359], [10.369, 7.676, 1.717], [7.913, 10.473, 7.751], [10.373, 2.454, 5.219], [8.257, 4.014, 5.693], [8.606, 0.893, 1.994], [4.018, 1.84, 2.603], [6.066, 3.096, 3.848], [4.569, 1.36, 5.091], [5.981, 9.543, 5.555], [2.672, 4.007, 8.906], [8.038, 3.348, 1.061], [10.523, 2.689, 1.659], [1.49, 3.489, 3.645], [2.019, 0.748, 0.794], [2.814, 5.761, 7.056], [1.887, 8.76, 0.136], [4.49, 2.377, 10.592], [8.598, 5.853, 1.694], [10.491, 10.02, 10.409], [3.052, 10.391, 6.646], [8.696, 6.051, 8.038], [2.343, 3.542, 1.137], [8.122, 1.218, 5.477], [4.206, 7.695, 5.751], [6.532, 6.944, 7.0], [9.132, 2.397, 7.547], [8.691, 8.409, 6.109], [1.971, 3.377, 6.295], [4.97, 4.937, 5.392], [0.476, 5.234, 1.98], [4.182, 6.801, 0.421], [1.921, 1.183, 4.815], [0.372, 4.795, 7.753], [6.222, 0.608, 3.047], [8.187, 9.726, 3.813], [9.552, 4.707, 10.066], [6.321, 8.399, 9.686], [6.477, 2.398, 8.746], [0.36, 6.796, 9.375], [3.664, 8.73, 8.697], [6.454, 0.447, 10.2]], "Si": [[7.54, 10.502, 2.577], [10.005, 6.27, 2.496], [4.813, 8.77, 4.672], [5.218, 1.742, 3.629], [5.343, 1.518, 9.54], [8.92, 2.595, 5.902], [9.13, 2.119, 1.119], [3.261, 0.388, 5.204], [5.686, 4.669, 3.9], [1.964, 4.435, 7.545], [8.325, 4.819, 0.464], [1.039, 3.725, 2.109], [10.088, 5.577, 8.777], [6.11, 9.6, 0.12], [1.281, 2.655, 5.021], [3.292, 10.213, 8.206], [1.454, 10.334, 10.451]], "Ta": [[7.802, 9.946, 5.72], [8.11, 1.379, 8.7], [7.005, 6.8, 8.89], [10.337, 8.127, 10.57], [4.648, 6.185, 6.753]], "Y": [[8.318, 6.166, 5.537], [3.922, 4.731, 10.454], [6.026, 6.782, 1.936]]}}, "structure_relaxed_by_dft": {"cubic_cell_side_angstrom": 10.663, "positions_angstrom": {"Al": [[3.59, 8.273, 10.425], [3.179, 1.927, 1.167]], "O": [[7.145, 9.419, 1.371], [8.65, 7.67, 10.002], [6.978, 5.477, 10.426], [3.621, 9.816, 4.239], [6.877, 5.803, 3.908], [9.838, 6.378, 4.029], [1.916, 10.647, 8.937], [4.428, 0.607, 8.571], [4.591, 9.536, 0.513], [4.912, 5.046, 2.525], [9.188, 1.585, 10.229], [5.22, 5.787, 8.615], [5.429, 8.183, 3.332], [10.363, 7.647, 1.696], [7.932, 10.55, 7.753], [10.399, 2.494, 5.285], [8.279, 4.044, 5.649], [8.59, 0.907, 2.007], [3.991, 1.856, 2.649], [6.066, 3.114, 3.865], [4.581, 1.383, 5.126], [5.99, 9.558, 5.559], [2.651, 4.067, 8.927], [8.041, 3.342, 1.047], [10.529, 2.665, 1.681], [1.486, 3.495, 3.663], [2.02, 0.709, 0.795], [2.798, 5.773, 7.041], [1.883, 8.722, 0.109], [4.466, 2.341, 10.609], [8.581, 5.83, 1.701], [10.497, 9.988, 10.401], [3.063, 10.358, 6.637], [8.678, 6.015, 8.044], [2.342, 3.517, 1.16], [8.155, 1.241, 5.473], [4.239, 7.693, 5.686], [6.531, 6.981, 7.008], [9.046, 2.473, 7.559], [8.719, 8.46, 6.104], [2.007, 3.386, 6.318], [4.974, 4.945, 5.413], [0.471, 5.211, 1.951], [4.179, 6.766, 0.406], [1.94, 1.197, 4.839], [0.349, 4.786, 7.735], [6.201, 0.613, 3.069], [8.164, 9.706, 3.813], [9.549, 4.706, 10.071], [6.324, 8.375, 9.688], [6.412, 2.411, 8.75], [0.371, 6.777, 9.364], [3.665, 8.681, 8.686], [6.461, 0.445, 10.18]], "Si": [[7.522, 10.509, 2.586], [10.002, 6.247, 2.484], [4.83, 8.812, 4.641], [5.21, 1.758, 3.658], [5.312, 1.492, 9.536], [8.915, 2.621, 5.887], [9.13, 2.112, 1.11], [3.282, 0.402, 5.214], [5.702, 4.686, 3.905], [1.952, 4.452, 7.548], [8.312, 4.819, 0.455], [1.042, 3.712, 2.126], [10.083, 5.568, 8.786], [6.125, 9.604, 0.105], [1.3, 2.666, 5.043], [3.282, 10.167, 8.197], [1.457, 10.296, 10.446]], "Ta": [[7.816, 9.964, 5.713], [8.079, 1.436, 8.709], [6.986, 6.785, 8.85], [10.336, 8.1, 10.558], [4.6, 6.205, 6.723]], "Y": [[8.356, 6.197, 5.543], [3.945, 4.711, 10.478], [6.027, 6.798, 1.952]]}}, "run_times": ["a learned potential's quench at 7 K/ps in LAMMPS, 4 melts to a run, 4 runs (399 to 400 atoms): 3,633 to 3,840 s each on 4 vCPUs (AMD EPYC).", "a learned potential's quench of 6 small cells in LAMMPS (78 atoms): 225 s on 4 vCPUs (AMD EPYC).", "r²SCAN relaxation, 6 runs (78 to 81 atoms): 35 to 123 s each on 16 vCPUs (Intel Xeon).", "r²SCAN single point, 6 runs (78 to 81 atoms): 11 to 20 s each on 16 vCPUs (AMD EPYC, Intel Xeon).", "HSE06 single point, 6 runs (78 to 81 atoms): 27 to 43 s each on 16 vCPUs (Intel Xeon)."]}